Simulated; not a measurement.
{"series": "Thermal ALD from Ni(iPr-amd)2 and Si3H8", "what_changes": "the film or its face", "about": "These values are gathered from the members' own records, and the series may have further members that aren't given here. A pair of members is compared in the methods that have both. The methods disagree on it if two put it in opposite orders, each by more than any stated margin, and it's otherwise too close to tell if one is within that margin. Signs are counted likewise. A percentage is null where the mean size is within the margin. Agreement between methods doesn't show that they're right.", "quantities": [{"quantity": "the lowest temperature at which the precursor by itself goes on depositing its metal, or a carbide, nitride, oxide or phosphide of it, in K", "methods_and_checks": ["Our own mean-field simulations of thermal ALD on one face of the film, every 25 °C from 50 to 650 °C, with rate constants from plane-wave DFT: rev-vdW-DF2's structures and vibrations, and each functional's single points. Doses are 10 Pa of the precursor for 2 s and 100 Pa of each co-reactant for 10 s. optB88-vdW is close kin to rev-vdW-DF2, and RPBE has no dispersion, which can give a molecule a false barrier to landing. The model has only the film's own surface and buries free carbon only where a quantity says so, so it can miss the decomposition that ends a real window. It assumes that by-products never return, so that an uphill cycle can run, that a dose of Si or B limits itself, and that just one layer of a compound film can react in a cycle, and mixes freely. It also assumes that H and a co-reactant's own species don't crowd the precursor's, though in DFT's layers they do. Many windows rest on that, so a note gives rev-vdW-DF2's value with shared crowding where it differs. Each cycle has its own list of steps, whose choice can change a carbon-bearing precursor's growth hundreds of times, and decide whether there is any. A full layer can jam, since a step's products need their whole size in it, which can give a false lack of growth. Growth can be very sensitive to those sizes: making one residue 7% smaller cut one cycle's a hundredfold, and giving fragments that differ only in H their own sizes, in place of one, moved some onsets by over 200 K, in several functionals alike. Growth counts as the film's where it's near its composition, the precursor doesn't go on depositing with its residues, and no one foreign solid stays favoured, with over one atom a nm² of its foreign elements on the face, through all the doses (in unlimited growth, the precursor's) of the last cycle, or of most of the last ones where they swing. One usually is after some dose, so a real film may be impure. Growth doesn't count as self-limited where a longer dose of the precursor, or of a co-reactant with Al or Zn, was found to raise the deposit steeply, to several layers. All four functionals put every checked deposition from a halide, a carbonyl or RuO4 too far uphill, by about half of its enthalpy's mean size, so a lack of growth, or etching, may be false even where they agree. This model missed our pass mark against published processes (70% of each outcome right, and temperatures within 50 K, better than guessing their median and 75% in order). So did an earlier version, whose cases guided its changes. It ran at its own doses, on flat faces, and is fitted to no case, but wasn't built blind to any. Growth counted, self-limited or not, at any temperature that the paper tried, unless one foreign solid stayed favoured. The figures are rev-vdW-DF2's. Its new cases are too few for a pass. Of 6 processes that grew the metal, it grew it in 3, but all of those are just old cases with one more dose. In 6 that grew an oxide or a nitride, it grew no metal, but nothing else either. For 7 precursors, its temperatures of decomposition were a mean 219 K from the published ones (42% of the absolute temperature; +162 K with its sign), or 120 K (23%; +40 K) if their carbon can become graphite, against 85 K for guessing their median. Many of the published ones are only upper bounds, and one is disputed. On the old cases, which are no test of the changes, it grew the metal in 19 of the 24 that did (RPBE in 4, and rev-vdW-DF2 in 2 if every adsorbate crowds every other), and wrongly in 3 of the 11 that didn't. It was off by 78 K (16%; +58 K) in 18 lowest reported temperatures of growth, against 47 K for guessing, and by 267 K (50%; +255 K) in 8 of decomposition, or 126 K (24%; +37 K) with graphite, against 86 K. Temperatures outside 50 to 650 °C count as those ends, and without graphite 9 of the 15 precursors didn't decompose below 650 °C. Most of the processes that grew the metal burn the ligands of Ru, Rh or Ir, and none confirms the model's growth from a chloride, or of a silicide or an aluminide. The model also missed our pass mark on published processes for Co, Cu, Ni, Pt, W and four nitrides, with no silicide or aluminide among them. They were listed beforehand, but the model was then changed after runs on closely related cycles, and a few weren't calculated. In rev-vdW-DF2 it grew the metal in 13 of 15 that did (7 if every adsorbate crowds every other, and 4 in RPBE), though two of those were only a Cu precursor's own decomposition. The count stayed at 13 until more of nitrogen's steps were added, which made it 14, but that came after these results had been seen, so the gain is no test. It grew the metal in just 2 of 12 more that had been set aside as poorer tests. It grew a conducting nitride in 2 of 10 that did, and only from 450 °C. Of 28 that gave an oxide, another nitride or nothing, it wrongly grew the conductor in 11 (4 with that crowding), and nothing in 14. With O₂ or O₃ as the only co-reactant, all 12 processes of Co, Cu, Ni and W really gave oxides, but it gave the metal in 7. It was off by a mean 122 K (23% of the absolute temperature; +89 K with its sign) in 11 lowest reported temperatures of growth, most of all on the nitrides, against 79 K for guessing their median. In 11 temperatures of decomposition, many only bounds and none on Cu or Ni, it was off by 264 K (51%; +264 K), or 135 K (26%; +84 K) with graphite, against 66 K. Those figures count as 650 °C the 2 that didn't grow below that, and the 7 that didn't decompose (1 with graphite)."], "members": [{"member": "NiSi(010)", "note": "No temperature can be given in optB88-vdW and RPBE. Any metal from the precursor by itself grows at this compound face's rates, though it would soon cover the face, so such growth may be false. As the precursor lands, a ligand already lets go of much of its hold on the metal, so its binding includes that, and its first barriers aren't those of the whole molecule. Whether a search finds such a form is partly chance, and can make similar precursors' binding differ by over 2 eV. The precursor's carbon has no sink in the model's main runs, so any that stays shuts the face, and limits the growth by assumption. A lack of deposition by the precursor alone, or a window's upper end, is therefore no sign that it's stable. In the other limit, if its carbon can also become graphite with no barrier, which may be too easy, the precursor alone still stops up to 650 °C in rev-vdW-DF2. Other residues, or fragments that don't reach bare C, can still shut the face, so that is no sign of stability either. Near or below the simulated amounts of N*, DFT's layers rebuild the face or react, so their saturation is unsure, and a real face may go on reacting.", "rev-vdW-DF2": 873.0, "r²SCAN+rVV10": 923.0}, {"member": "NiSi(111)", "note": "No temperature can be given in rev-vdW-DF2, r²SCAN+rVV10 and RPBE. Any metal from the precursor by itself grows at this compound face's rates, though it would soon cover the face, so such growth may be false. At 550 to 600 °C in optB88-vdW the deposit rises in step with the precursor's dose, though the precursor alone deposits almost nothing. That run has only the shared steps, and may crowd the precursor's own O, N or Si differently, so either result may be false. As the precursor lands, a ligand already lets go of much of its hold on the metal, so its binding includes that, and its first barriers aren't those of the whole molecule. Whether a search finds such a form is partly chance, and can make similar precursors' binding differ by over 2 eV. The precursor's carbon has no sink in the model's main runs, so any that stays shuts the face, and limits the growth by assumption. A lack of deposition by the precursor alone, or a window's upper end, is therefore no sign that it's stable. Only bare C atoms and chains become graphite, so any other fragments can jam the face, and delay that by over 100 K.", "optB88-vdW": 748.0}, {"member": "NiSi₂(111)", "note": "No temperature can be given in RPBE. With shared crowding, 773 K. Any metal from the precursor by itself grows at this compound face's rates, though it would soon cover the face, so such growth may be false. As the precursor lands, a ligand already lets go of much of its hold on the metal, so its binding includes that, and its first barriers aren't those of the whole molecule. Whether a search finds such a form is partly chance, and can make similar precursors' binding differ by over 2 eV. The precursor's carbon has no sink in the model's main runs, so any that stays shuts the face, and limits the growth by assumption. A lack of deposition by the precursor alone, or a window's upper end, is therefore no sign that it's stable. Only bare C atoms and chains become graphite, so any other fragments can jam the face, and delay that by over 100 K.", "r²SCAN+rVV10": 673.0}, {"member": "δ-Ni₂Si(100)", "note": "No temperature can be given in RPBE. Perhaps lower in optB88-vdW. With shared crowding, 323 K. Any metal from the precursor by itself grows at this compound face's rates, though it would soon cover the face, so such growth may be false. At 50 °C in rev-vdW-DF2 the deposit rises in step with the precursor's dose, though the precursor alone deposits almost nothing. That run has only the shared steps, and may crowd the precursor's own O, N or Si differently, so either result may be false. The precursor's carbon has no sink in the model's main runs, so any that stays shuts the face, and limits the growth by assumption. A lack of deposition by the precursor alone, or a window's upper end, is therefore no sign that it's stable. In the other limit, if its carbon can also become graphite with no barrier, which may be too easy, the precursor alone first goes on depositing at 200 °C in rev-vdW-DF2. Only bare C atoms and chains become graphite, so any other fragments can jam the face, and delay that by over 100 K.", "rev-vdW-DF2": 473.0, "r²SCAN+rVV10": 548.0, "optB88-vdW": 323.0}]}, {"quantity": "the lowest temperature at which one dose of the precursor by itself leaves a C atom a nm² in broken ligands, in K", "methods_and_checks": ["Our own mean-field simulations of thermal ALD on one face of the film, every 25 °C from 50 to 650 °C, with rate constants from plane-wave DFT: rev-vdW-DF2's structures and vibrations, and each functional's single points. Doses are 10 Pa of the precursor for 2 s and 100 Pa of each co-reactant for 10 s. optB88-vdW is close kin to rev-vdW-DF2, and RPBE has no dispersion, which can give a molecule a false barrier to landing. The model has only the film's own surface and buries free carbon only where a quantity says so, so it can miss the decomposition that ends a real window. It assumes that by-products never return, so that an uphill cycle can run, that a dose of Si or B limits itself, and that just one layer of a compound film can react in a cycle, and mixes freely. It also assumes that H and a co-reactant's own species don't crowd the precursor's, though in DFT's layers they do. Many windows rest on that, so a note gives rev-vdW-DF2's value with shared crowding where it differs. Each cycle has its own list of steps, whose choice can change a carbon-bearing precursor's growth hundreds of times, and decide whether there is any. A full layer can jam, since a step's products need their whole size in it, which can give a false lack of growth. Growth can be very sensitive to those sizes: making one residue 7% smaller cut one cycle's a hundredfold, and giving fragments that differ only in H their own sizes, in place of one, moved some onsets by over 200 K, in several functionals alike. Growth counts as the film's where it's near its composition, the precursor doesn't go on depositing with its residues, and no one foreign solid stays favoured, with over one atom a nm² of its foreign elements on the face, through all the doses (in unlimited growth, the precursor's) of the last cycle, or of most of the last ones where they swing. One usually is after some dose, so a real film may be impure. Growth doesn't count as self-limited where a longer dose of the precursor, or of a co-reactant with Al or Zn, was found to raise the deposit steeply, to several layers. All four functionals put every checked deposition from a halide, a carbonyl or RuO4 too far uphill, by about half of its enthalpy's mean size, so a lack of growth, or etching, may be false even where they agree. This model missed our pass mark against published processes (70% of each outcome right, and temperatures within 50 K, better than guessing their median and 75% in order). So did an earlier version, whose cases guided its changes. It ran at its own doses, on flat faces, and is fitted to no case, but wasn't built blind to any. Growth counted, self-limited or not, at any temperature that the paper tried, unless one foreign solid stayed favoured. The figures are rev-vdW-DF2's. Its new cases are too few for a pass. Of 6 processes that grew the metal, it grew it in 3, but all of those are just old cases with one more dose. In 6 that grew an oxide or a nitride, it grew no metal, but nothing else either. For 7 precursors, its temperatures of decomposition were a mean 219 K from the published ones (42% of the absolute temperature; +162 K with its sign), or 120 K (23%; +40 K) if their carbon can become graphite, against 85 K for guessing their median. Many of the published ones are only upper bounds, and one is disputed. On the old cases, which are no test of the changes, it grew the metal in 19 of the 24 that did (RPBE in 4, and rev-vdW-DF2 in 2 if every adsorbate crowds every other), and wrongly in 3 of the 11 that didn't. It was off by 78 K (16%; +58 K) in 18 lowest reported temperatures of growth, against 47 K for guessing, and by 267 K (50%; +255 K) in 8 of decomposition, or 126 K (24%; +37 K) with graphite, against 86 K. Temperatures outside 50 to 650 °C count as those ends, and without graphite 9 of the 15 precursors didn't decompose below 650 °C. Most of the processes that grew the metal burn the ligands of Ru, Rh or Ir, and none confirms the model's growth from a chloride, or of a silicide or an aluminide. The model also missed our pass mark on published processes for Co, Cu, Ni, Pt, W and four nitrides, with no silicide or aluminide among them. They were listed beforehand, but the model was then changed after runs on closely related cycles, and a few weren't calculated. In rev-vdW-DF2 it grew the metal in 13 of 15 that did (7 if every adsorbate crowds every other, and 4 in RPBE), though two of those were only a Cu precursor's own decomposition. The count stayed at 13 until more of nitrogen's steps were added, which made it 14, but that came after these results had been seen, so the gain is no test. It grew the metal in just 2 of 12 more that had been set aside as poorer tests. It grew a conducting nitride in 2 of 10 that did, and only from 450 °C. Of 28 that gave an oxide, another nitride or nothing, it wrongly grew the conductor in 11 (4 with that crowding), and nothing in 14. With O₂ or O₃ as the only co-reactant, all 12 processes of Co, Cu, Ni and W really gave oxides, but it gave the metal in 7. It was off by a mean 122 K (23% of the absolute temperature; +89 K with its sign) in 11 lowest reported temperatures of growth, most of all on the nitrides, against 79 K for guessing their median. In 11 temperatures of decomposition, many only bounds and none on Cu or Ni, it was off by 264 K (51%; +264 K), or 135 K (26%; +84 K) with graphite, against 66 K. Those figures count as 650 °C the 2 that didn't grow below that, and the 7 that didn't decompose (1 with graphite)."], "members": [{"member": "NiSi(010)", "note": "Perhaps lower in rev-vdW-DF2, r²SCAN+rVV10, optB88-vdW and RPBE. Any metal from the precursor by itself grows at this compound face's rates, though it would soon cover the face, so such growth may be false. As the precursor lands, a ligand already lets go of much of its hold on the metal, so its binding includes that, and its first barriers aren't those of the whole molecule. Whether a search finds such a form is partly chance, and can make similar precursors' binding differ by over 2 eV. The precursor's carbon has no sink in the model's main runs, so any that stays shuts the face, and limits the growth by assumption. A lack of deposition by the precursor alone, or a window's upper end, is therefore no sign that it's stable. In the other limit, if its carbon can also become graphite with no barrier, which may be too easy, the precursor alone still stops up to 650 °C in rev-vdW-DF2. Other residues, or fragments that don't reach bare C, can still shut the face, so that is no sign of stability either. Near or below the simulated amounts of N*, DFT's layers rebuild the face or react, so their saturation is unsure, and a real face may go on reacting.", "rev-vdW-DF2": 323.0, "r²SCAN+rVV10": 323.0, "optB88-vdW": 323.0, "RPBE": 323.0}, {"member": "NiSi(111)", "note": "None up to 923 K in RPBE. Perhaps lower in rev-vdW-DF2, r²SCAN+rVV10 and optB88-vdW. Any metal from the precursor by itself grows at this compound face's rates, though it would soon cover the face, so such growth may be false. At 550 to 600 °C in optB88-vdW the deposit rises in step with the precursor's dose, though the precursor alone deposits almost nothing. That run has only the shared steps, and may crowd the precursor's own O, N or Si differently, so either result may be false. As the precursor lands, a ligand already lets go of much of its hold on the metal, so its binding includes that, and its first barriers aren't those of the whole molecule. Whether a search finds such a form is partly chance, and can make similar precursors' binding differ by over 2 eV. The precursor's carbon has no sink in the model's main runs, so any that stays shuts the face, and limits the growth by assumption. A lack of deposition by the precursor alone, or a window's upper end, is therefore no sign that it's stable. Only bare C atoms and chains become graphite, so any other fragments can jam the face, and delay that by over 100 K.", "rev-vdW-DF2": 323.0, "r²SCAN+rVV10": 323.0, "optB88-vdW": 323.0}, {"member": "NiSi₂(111)", "note": "None up to 923 K in RPBE. Any metal from the precursor by itself grows at this compound face's rates, though it would soon cover the face, so such growth may be false. As the precursor lands, a ligand already lets go of much of its hold on the metal, so its binding includes that, and its first barriers aren't those of the whole molecule. Whether a search finds such a form is partly chance, and can make similar precursors' binding differ by over 2 eV. The precursor's carbon has no sink in the model's main runs, so any that stays shuts the face, and limits the growth by assumption. A lack of deposition by the precursor alone, or a window's upper end, is therefore no sign that it's stable. Only bare C atoms and chains become graphite, so any other fragments can jam the face, and delay that by over 100 K."}, {"member": "δ-Ni₂Si(100)", "note": "None up to 923 K in RPBE. Perhaps lower in rev-vdW-DF2, r²SCAN+rVV10 and optB88-vdW. Any metal from the precursor by itself grows at this compound face's rates, though it would soon cover the face, so such growth may be false. At 50 °C in rev-vdW-DF2 the deposit rises in step with the precursor's dose, though the precursor alone deposits almost nothing. That run has only the shared steps, and may crowd the precursor's own O, N or Si differently, so either result may be false. The precursor's carbon has no sink in the model's main runs, so any that stays shuts the face, and limits the growth by assumption. A lack of deposition by the precursor alone, or a window's upper end, is therefore no sign that it's stable. In the other limit, if its carbon can also become graphite with no barrier, which may be too easy, the precursor alone first goes on depositing at 200 °C in rev-vdW-DF2. Only bare C atoms and chains become graphite, so any other fragments can jam the face, and delay that by over 100 K.", "rev-vdW-DF2": 323.0, "r²SCAN+rVV10": 323.0, "optB88-vdW": 323.0}]}, {"quantity": "the lowest temperature at which the precursor by itself goes on depositing if its carbon can also become graphite with no barrier, in K", "methods_and_checks": ["Our own mean-field simulations of thermal ALD on one face of the film, every 25 °C from 50 to 650 °C, with rate constants from plane-wave DFT: rev-vdW-DF2's structures and vibrations, and each functional's single points. Doses are 10 Pa of the precursor for 2 s and 100 Pa of each co-reactant for 10 s. optB88-vdW is close kin to rev-vdW-DF2, and RPBE has no dispersion, which can give a molecule a false barrier to landing. The model has only the film's own surface and buries free carbon only where a quantity says so, so it can miss the decomposition that ends a real window. It assumes that by-products never return, so that an uphill cycle can run, that a dose of Si or B limits itself, and that just one layer of a compound film can react in a cycle, and mixes freely. It also assumes that H and a co-reactant's own species don't crowd the precursor's, though in DFT's layers they do. Many windows rest on that, so a note gives rev-vdW-DF2's value with shared crowding where it differs. Each cycle has its own list of steps, whose choice can change a carbon-bearing precursor's growth hundreds of times, and decide whether there is any. A full layer can jam, since a step's products need their whole size in it, which can give a false lack of growth. Growth can be very sensitive to those sizes: making one residue 7% smaller cut one cycle's a hundredfold, and giving fragments that differ only in H their own sizes, in place of one, moved some onsets by over 200 K, in several functionals alike. Growth counts as the film's where it's near its composition, the precursor doesn't go on depositing with its residues, and no one foreign solid stays favoured, with over one atom a nm² of its foreign elements on the face, through all the doses (in unlimited growth, the precursor's) of the last cycle, or of most of the last ones where they swing. One usually is after some dose, so a real film may be impure. Growth doesn't count as self-limited where a longer dose of the precursor, or of a co-reactant with Al or Zn, was found to raise the deposit steeply, to several layers. All four functionals put every checked deposition from a halide, a carbonyl or RuO4 too far uphill, by about half of its enthalpy's mean size, so a lack of growth, or etching, may be false even where they agree. This model missed our pass mark against published processes (70% of each outcome right, and temperatures within 50 K, better than guessing their median and 75% in order). So did an earlier version, whose cases guided its changes. It ran at its own doses, on flat faces, and is fitted to no case, but wasn't built blind to any. Growth counted, self-limited or not, at any temperature that the paper tried, unless one foreign solid stayed favoured. The figures are rev-vdW-DF2's. Its new cases are too few for a pass. Of 6 processes that grew the metal, it grew it in 3, but all of those are just old cases with one more dose. In 6 that grew an oxide or a nitride, it grew no metal, but nothing else either. For 7 precursors, its temperatures of decomposition were a mean 219 K from the published ones (42% of the absolute temperature; +162 K with its sign), or 120 K (23%; +40 K) if their carbon can become graphite, against 85 K for guessing their median. Many of the published ones are only upper bounds, and one is disputed. On the old cases, which are no test of the changes, it grew the metal in 19 of the 24 that did (RPBE in 4, and rev-vdW-DF2 in 2 if every adsorbate crowds every other), and wrongly in 3 of the 11 that didn't. It was off by 78 K (16%; +58 K) in 18 lowest reported temperatures of growth, against 47 K for guessing, and by 267 K (50%; +255 K) in 8 of decomposition, or 126 K (24%; +37 K) with graphite, against 86 K. Temperatures outside 50 to 650 °C count as those ends, and without graphite 9 of the 15 precursors didn't decompose below 650 °C. Most of the processes that grew the metal burn the ligands of Ru, Rh or Ir, and none confirms the model's growth from a chloride, or of a silicide or an aluminide. The model also missed our pass mark on published processes for Co, Cu, Ni, Pt, W and four nitrides, with no silicide or aluminide among them. They were listed beforehand, but the model was then changed after runs on closely related cycles, and a few weren't calculated. In rev-vdW-DF2 it grew the metal in 13 of 15 that did (7 if every adsorbate crowds every other, and 4 in RPBE), though two of those were only a Cu precursor's own decomposition. The count stayed at 13 until more of nitrogen's steps were added, which made it 14, but that came after these results had been seen, so the gain is no test. It grew the metal in just 2 of 12 more that had been set aside as poorer tests. It grew a conducting nitride in 2 of 10 that did, and only from 450 °C. Of 28 that gave an oxide, another nitride or nothing, it wrongly grew the conductor in 11 (4 with that crowding), and nothing in 14. With O₂ or O₃ as the only co-reactant, all 12 processes of Co, Cu, Ni and W really gave oxides, but it gave the metal in 7. It was off by a mean 122 K (23% of the absolute temperature; +89 K with its sign) in 11 lowest reported temperatures of growth, most of all on the nitrides, against 79 K for guessing their median. In 11 temperatures of decomposition, many only bounds and none on Cu or Ni, it was off by 264 K (51%; +264 K), or 135 K (26%; +84 K) with graphite, against 66 K. Those figures count as 650 °C the 2 that didn't grow below that, and the 7 that didn't decompose (1 with graphite)."], "members": [{"member": "NiSi(010)", "note": "No temperature can be given in rev-vdW-DF2, r²SCAN+rVV10, optB88-vdW and RPBE. Any metal from the precursor by itself grows at this compound face's rates, though it would soon cover the face, so such growth may be false. As the precursor lands, a ligand already lets go of much of its hold on the metal, so its binding includes that, and its first barriers aren't those of the whole molecule. Whether a search finds such a form is partly chance, and can make similar precursors' binding differ by over 2 eV. The precursor's carbon has no sink in the model's main runs, so any that stays shuts the face, and limits the growth by assumption. A lack of deposition by the precursor alone, or a window's upper end, is therefore no sign that it's stable. In the other limit, if its carbon can also become graphite with no barrier, which may be too easy, the precursor alone still stops up to 650 °C in rev-vdW-DF2. Other residues, or fragments that don't reach bare C, can still shut the face, so that is no sign of stability either. Near or below the simulated amounts of N*, DFT's layers rebuild the face or react, so their saturation is unsure, and a real face may go on reacting."}, {"member": "NiSi(111)", "note": "No temperature can be given in RPBE. Any metal from the precursor by itself grows at this compound face's rates, though it would soon cover the face, so such growth may be false. At 550 to 600 °C in optB88-vdW the deposit rises in step with the precursor's dose, though the precursor alone deposits almost nothing. That run has only the shared steps, and may crowd the precursor's own O, N or Si differently, so either result may be false. As the precursor lands, a ligand already lets go of much of its hold on the metal, so its binding includes that, and its first barriers aren't those of the whole molecule. Whether a search finds such a form is partly chance, and can make similar precursors' binding differ by over 2 eV. The precursor's carbon has no sink in the model's main runs, so any that stays shuts the face, and limits the growth by assumption. A lack of deposition by the precursor alone, or a window's upper end, is therefore no sign that it's stable. Only bare C atoms and chains become graphite, so any other fragments can jam the face, and delay that by over 100 K.", "r²SCAN+rVV10": 698.0, "optB88-vdW": 673.0}, {"member": "NiSi₂(111)", "note": "No temperature can be given in RPBE. With shared crowding, none. Any metal from the precursor by itself grows at this compound face's rates, though it would soon cover the face, so such growth may be false. As the precursor lands, a ligand already lets go of much of its hold on the metal, so its binding includes that, and its first barriers aren't those of the whole molecule. Whether a search finds such a form is partly chance, and can make similar precursors' binding differ by over 2 eV. The precursor's carbon has no sink in the model's main runs, so any that stays shuts the face, and limits the growth by assumption. A lack of deposition by the precursor alone, or a window's upper end, is therefore no sign that it's stable. Only bare C atoms and chains become graphite, so any other fragments can jam the face, and delay that by over 100 K.", "r²SCAN+rVV10": 673.0}, {"member": "δ-Ni₂Si(100)", "note": "No temperature can be given in RPBE. Perhaps lower in optB88-vdW. With shared crowding, 323 K. Any metal from the precursor by itself grows at this compound face's rates, though it would soon cover the face, so such growth may be false. At 50 °C in rev-vdW-DF2 the deposit rises in step with the precursor's dose, though the precursor alone deposits almost nothing. That run has only the shared steps, and may crowd the precursor's own O, N or Si differently, so either result may be false. The precursor's carbon has no sink in the model's main runs, so any that stays shuts the face, and limits the growth by assumption. A lack of deposition by the precursor alone, or a window's upper end, is therefore no sign that it's stable. In the other limit, if its carbon can also become graphite with no barrier, which may be too easy, the precursor alone first goes on depositing at 200 °C in rev-vdW-DF2. Only bare C atoms and chains become graphite, so any other fragments can jam the face, and delay that by over 100 K.", "rev-vdW-DF2": 473.0, "r²SCAN+rVV10": 548.0, "optB88-vdW": 323.0}]}, {"quantity": "the width of the film's window of self-limited growth up to 400 °C, in K (25 for each temperature in it)", "methods_and_checks": ["Our own mean-field simulations of thermal ALD on one face of the film, every 25 °C from 50 to 650 °C, with rate constants from plane-wave DFT: rev-vdW-DF2's structures and vibrations, and each functional's single points. Doses are 10 Pa of the precursor for 2 s and 100 Pa of each co-reactant for 10 s. optB88-vdW is close kin to rev-vdW-DF2, and RPBE has no dispersion, which can give a molecule a false barrier to landing. The model has only the film's own surface and buries free carbon only where a quantity says so, so it can miss the decomposition that ends a real window. It assumes that by-products never return, so that an uphill cycle can run, that a dose of Si or B limits itself, and that just one layer of a compound film can react in a cycle, and mixes freely. It also assumes that H and a co-reactant's own species don't crowd the precursor's, though in DFT's layers they do. Many windows rest on that, so a note gives rev-vdW-DF2's value with shared crowding where it differs. Each cycle has its own list of steps, whose choice can change a carbon-bearing precursor's growth hundreds of times, and decide whether there is any. A full layer can jam, since a step's products need their whole size in it, which can give a false lack of growth. Growth can be very sensitive to those sizes: making one residue 7% smaller cut one cycle's a hundredfold, and giving fragments that differ only in H their own sizes, in place of one, moved some onsets by over 200 K, in several functionals alike. Growth counts as the film's where it's near its composition, the precursor doesn't go on depositing with its residues, and no one foreign solid stays favoured, with over one atom a nm² of its foreign elements on the face, through all the doses (in unlimited growth, the precursor's) of the last cycle, or of most of the last ones where they swing. One usually is after some dose, so a real film may be impure. Growth doesn't count as self-limited where a longer dose of the precursor, or of a co-reactant with Al or Zn, was found to raise the deposit steeply, to several layers. All four functionals put every checked deposition from a halide, a carbonyl or RuO4 too far uphill, by about half of its enthalpy's mean size, so a lack of growth, or etching, may be false even where they agree. This model missed our pass mark against published processes (70% of each outcome right, and temperatures within 50 K, better than guessing their median and 75% in order). So did an earlier version, whose cases guided its changes. It ran at its own doses, on flat faces, and is fitted to no case, but wasn't built blind to any. Growth counted, self-limited or not, at any temperature that the paper tried, unless one foreign solid stayed favoured. The figures are rev-vdW-DF2's. Its new cases are too few for a pass. Of 6 processes that grew the metal, it grew it in 3, but all of those are just old cases with one more dose. In 6 that grew an oxide or a nitride, it grew no metal, but nothing else either. For 7 precursors, its temperatures of decomposition were a mean 219 K from the published ones (42% of the absolute temperature; +162 K with its sign), or 120 K (23%; +40 K) if their carbon can become graphite, against 85 K for guessing their median. Many of the published ones are only upper bounds, and one is disputed. On the old cases, which are no test of the changes, it grew the metal in 19 of the 24 that did (RPBE in 4, and rev-vdW-DF2 in 2 if every adsorbate crowds every other), and wrongly in 3 of the 11 that didn't. It was off by 78 K (16%; +58 K) in 18 lowest reported temperatures of growth, against 47 K for guessing, and by 267 K (50%; +255 K) in 8 of decomposition, or 126 K (24%; +37 K) with graphite, against 86 K. Temperatures outside 50 to 650 °C count as those ends, and without graphite 9 of the 15 precursors didn't decompose below 650 °C. Most of the processes that grew the metal burn the ligands of Ru, Rh or Ir, and none confirms the model's growth from a chloride, or of a silicide or an aluminide. The model also missed our pass mark on published processes for Co, Cu, Ni, Pt, W and four nitrides, with no silicide or aluminide among them. They were listed beforehand, but the model was then changed after runs on closely related cycles, and a few weren't calculated. In rev-vdW-DF2 it grew the metal in 13 of 15 that did (7 if every adsorbate crowds every other, and 4 in RPBE), though two of those were only a Cu precursor's own decomposition. The count stayed at 13 until more of nitrogen's steps were added, which made it 14, but that came after these results had been seen, so the gain is no test. It grew the metal in just 2 of 12 more that had been set aside as poorer tests. It grew a conducting nitride in 2 of 10 that did, and only from 450 °C. Of 28 that gave an oxide, another nitride or nothing, it wrongly grew the conductor in 11 (4 with that crowding), and nothing in 14. With O₂ or O₃ as the only co-reactant, all 12 processes of Co, Cu, Ni and W really gave oxides, but it gave the metal in 7. It was off by a mean 122 K (23% of the absolute temperature; +89 K with its sign) in 11 lowest reported temperatures of growth, most of all on the nitrides, against 79 K for guessing their median. In 11 temperatures of decomposition, many only bounds and none on Cu or Ni, it was off by 264 K (51%; +264 K), or 135 K (26%; +84 K) with graphite, against 66 K. Those figures count as 650 °C the 2 that didn't grow below that, and the 7 that didn't decompose (1 with graphite)."], "members": [{"member": "NiSi(010)", "note": "Any metal from the precursor by itself grows at this compound face's rates, though it would soon cover the face, so such growth may be false. As the precursor lands, a ligand already lets go of much of its hold on the metal, so its binding includes that, and its first barriers aren't those of the whole molecule. Whether a search finds such a form is partly chance, and can make similar precursors' binding differ by over 2 eV. The precursor's carbon has no sink in the model's main runs, so any that stays shuts the face, and limits the growth by assumption. A lack of deposition by the precursor alone, or a window's upper end, is therefore no sign that it's stable. In the other limit, if its carbon can also become graphite with no barrier, which may be too easy, the precursor alone still stops up to 650 °C in rev-vdW-DF2. Other residues, or fragments that don't reach bare C, can still shut the face, so that is no sign of stability either. Near or below the simulated amounts of N*, DFT's layers rebuild the face or react, so their saturation is unsure, and a real face may go on reacting.", "rev-vdW-DF2": 0.0, "optB88-vdW": 0.0, "RPBE": 0.0}, {"member": "NiSi(111)", "note": "Any metal from the precursor by itself grows at this compound face's rates, though it would soon cover the face, so such growth may be false. At 550 to 600 °C in optB88-vdW the deposit rises in step with the precursor's dose, though the precursor alone deposits almost nothing. That run has only the shared steps, and may crowd the precursor's own O, N or Si differently, so either result may be false. As the precursor lands, a ligand already lets go of much of its hold on the metal, so its binding includes that, and its first barriers aren't those of the whole molecule. Whether a search finds such a form is partly chance, and can make similar precursors' binding differ by over 2 eV. The precursor's carbon has no sink in the model's main runs, so any that stays shuts the face, and limits the growth by assumption. A lack of deposition by the precursor alone, or a window's upper end, is therefore no sign that it's stable. Only bare C atoms and chains become graphite, so any other fragments can jam the face, and delay that by over 100 K. Growth counts as self-limited at 525 °C in optB88-vdW, though it's unlimited at a lower temperature. Only thresholds tell the two apart, so it may still rise in step with the dose.", "rev-vdW-DF2": 0.0, "optB88-vdW": 0.0, "RPBE": 0.0}, {"member": "NiSi₂(111)", "note": "Any metal from the precursor by itself grows at this compound face's rates, though it would soon cover the face, so such growth may be false. As the precursor lands, a ligand already lets go of much of its hold on the metal, so its binding includes that, and its first barriers aren't those of the whole molecule. Whether a search finds such a form is partly chance, and can make similar precursors' binding differ by over 2 eV. The precursor's carbon has no sink in the model's main runs, so any that stays shuts the face, and limits the growth by assumption. A lack of deposition by the precursor alone, or a window's upper end, is therefore no sign that it's stable. Only bare C atoms and chains become graphite, so any other fragments can jam the face, and delay that by over 100 K.", "rev-vdW-DF2": 0.0, "optB88-vdW": 0.0, "RPBE": 0.0}, {"member": "δ-Ni₂Si(100)", "note": "Any metal from the precursor by itself grows at this compound face's rates, though it would soon cover the face, so such growth may be false. At 50 °C in rev-vdW-DF2 the deposit rises in step with the precursor's dose, though the precursor alone deposits almost nothing. That run has only the shared steps, and may crowd the precursor's own O, N or Si differently, so either result may be false. The precursor's carbon has no sink in the model's main runs, so any that stays shuts the face, and limits the growth by assumption. A lack of deposition by the precursor alone, or a window's upper end, is therefore no sign that it's stable. In the other limit, if its carbon can also become graphite with no barrier, which may be too easy, the precursor alone first goes on depositing at 200 °C in rev-vdW-DF2. Only bare C atoms and chains become graphite, so any other fragments can jam the face, and delay that by over 100 K. Growth counts as self-limited at 175 °C in rev-vdW-DF2, but may not be saturated, since at up to 100 K less the deposit rises steeply with a longer dose. In rev-vdW-DF2 at 175 to 200 and 250 to 300 °C a dose converts or removes nearly all of the main solid in the one layer within reach, so with a deeper reach it might go on. Near or below the simulated amounts of Si*, DFT's layers rebuild the face or react, so their saturation is unsure, and a real face may go on reacting.", "rev-vdW-DF2": 0.0, "optB88-vdW": 0.0, "RPBE": 0.0}]}]}